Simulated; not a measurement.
{"property": "binding of a point defect to a dislocation", "host": "Rh", "host_structure": "fcc", "dislocation": "1/2⟨110⟩ 60° dislocation", "burgers_vector": "1/2⟨110⟩, 2.67 Å long", "line": "⟨110⟩", "glide_plane": "{111}", "defect": "interstitial He", "series": ["Interstitials at the 1/2⟨110⟩ 60° dislocation in Rh, by defect", "Interstitial He at the dislocations of Rh, by dislocation", "Interstitial He at the 1/2⟨110⟩ 60° dislocation in fcc elements, by host"], "definition": "The defect's energy in the perfect crystal less that at its best place found at the core, each over the same cell without it, so that a positive value means attraction. The defect is defined by the atoms added and removed, and may take any shape.", "cell": "A periodic cell of 630 atoms, 8.0 Å long along the line, has two straight dislocations of opposite sign. Each lies 24 Å from the nearest other, and the cell was strained to cancel its mean normal stresses across the line, which leaves shear stresses of up to 1.8 GPa. Like dislocations repeat every 41 Å on a glide plane, which makes a split or spread core narrower than a lone one. One dislocation takes the defect.", "method": "Plane-wave PAW DFT in our DFT code, at 0 K, with no vibrations or spin–orbit coupling. Every run has a cutoff of 330 eV (the middle of its fade, and below the program's default for many elements), with our DFT code's larger frozen core for Rh, and Gaussian smearing of 0.25 eV. PBEsol relaxed the structures, at its own lattice. The values in r²SCAN and RPBE are single points on those, scaled to each one's own volume. Each supercell's energy follows our DFT code's search for lower electronic states, magnetic ones included. The reference is a perfect supercell of 243 atoms with the same length along the line. Forces are under 0.02 eV/Å, with the atoms over 11 Å across the line from the defect held, on a 1×1×2 k-mesh that is shifted by a quarter step. Half-shifted meshes of 2×3×8 and 3×3×8 in the two cells, run from the same moments with no new search, change PBEsol's binding by +0.03 eV, which is added to each method's value. They also decide between places within 0.08 eV.", "search": "At the core the learned potential PET-MAD made 72 relaxations, from unlike hollows and other places and from random leaps. DFT relaxed 4 structures: the lowest of those. The perfect crystal was searched likewise, with 4 in DFT.", "known_errors": "This kind of calculation narrowly missed its check against measurements. r²SCAN gave 9 of 13 bindings within a factor of 1.5 (median error 18%), while H in Al, N in Fe, O in Ta and Ag in Al were 36 to 70% too weak. Differences between like cases had 13 of 16 signs right, but a median error of 53%, where 50% was allowed. That covers only the hosts Al, Fe, Ni, Cu, Ag, Ta and W. In a test with embedded-atom potentials, this cell bound a vacancy 15% more strongly in Al and 26% more strongly in Cu than a cell over twice as wide. In 5 DFT repeats, a line at least half as long again changed the binding by 0.015 eV (3%) on average. In 11 random cases, a search twice as wide and from another seed changed none by over 0.03 eV (3%). On nine bindings in Al, Cu, Mo and W, eight of them in smaller cells, r²SCAN in VASP differed by 0.012 eV (2%) on average, and by at most 0.035 eV (9%). On 27 in Al, Nb and Ta it differed by 0.029 eV (4%) on average, and most for Fe, whose moments differed too: by 0.12 eV (14%) in Ta, and by 0.23 eV in Nb, where our DFT code found no binding. In 58 tests of r²SCAN, PBEsol and RPBE on small cells, these settings gave forces within 0.5% of those at 600 eV with the default cores.", "binding_energy_eV": {"PBEsol": 1.63, "r²SCAN": 1.7, "RPBE": 1.63}, "agreement": "All find attraction. They span 0.07 eV, or 4% of their mean size.", "by_place": {"about": "PBEsol's binding at each unlike place that it relaxed, on the relaxations' mesh, plus the finer meshes' change of the best place's binding. So the other rows can be 0.1 eV off.", "columns": ["x from the core's middle (Å)", "y", "the clean site's volume (% over the crystal's)", "nearest atoms", "binding (eV)"], "rows": [[-4.0, 1.3, 3.5, "2 Rh at 1.78–1.92 Å", 1.63], [5.8, 1.2, 3.3, "3 Rh at 1.80–2.15 Å", 1.2]]}, "structures_in_PBEsol": {"about": "Of the main states. Atoms are given in Å from the guest, with z along the line, and at the core y normal to {111}. The crystal's nearest neighbours are 2.67 Å apart. An interstitial's clean site is the six nearest atoms of the clean cell. A Löwdin charge depends on its basis, and suits only a comparison of the two places.", "clean_core": {"atoms_unlike_the_crystal's_by_common_neighbour_analysis_in_2.67_ang_of_line": {"hcp": 7, "other": 3}}, "at_the_core": {"ang_from_the_core's_middle": 4.2, "side": "away from the extra half-plane (stretched)", "clean_site's_Voronoi_volume_percent_over_the_crystal's": 3.5, "nearest_atoms": "2 Rh at 1.78–1.92 Å", "host_atoms_that_moved_over_0.3_bonds": 0, "Lowdin_charge_e": 0.15, "moment_added_to_the_cell_muB": 0.0, "atoms": ["He 0.00 0.00 0.00", "Rh 1.74 -0.04 -0.34", "Rh -1.58 0.03 1.09", "Rh -1.48 0.02 -1.71", "Rh 0.47 2.18 1.17", "Rh -1.10 -2.23 -0.39", "Rh 0.46 2.12 -1.53", "Rh 1.12 -2.25 0.92", "Rh 1.41 0.00 2.38", "Rh -1.98 2.25 -0.24", "Rh 1.10 -2.24 -1.73", "Rh 1.32 -0.01 -2.98", "Rh -1.07 -2.20 2.28", "Rh 2.99 2.19 -0.14", "Rh -3.80 0.18 -0.32", "Rh -2.00 2.26 2.45", "Rh -1.22 0.07 3.70", "Rh -1.08 -2.20 -3.06", "Rh -3.30 -2.06 0.97"]}, "in_the_perfect_crystal": {"nearest_atoms": "3 Rh at 1.79 Å", "host_atoms_that_moved_over_0.3_bonds": 0, "Lowdin_charge_e": 0.2, "moment_added_to_the_cell_muB": 0.0, "atoms": ["He 0.00 0.00 0.00", "Rh -0.49 -1.48 -0.87", "Rh -1.36 0.97 0.64", "Rh 1.24 0.97 -0.86", "Rh -0.46 -1.34 1.92", "Rh 1.12 0.89 1.92", "Rh 1.91 -1.34 0.56", "Rh -1.23 0.88 -2.12", "Rh -2.78 -1.32 0.55", "Rh 1.88 -1.32 -2.14", "Rh 0.32 3.08 0.55", "Rh 0.33 -3.52 0.55", "Rh -1.23 0.88 3.25", "Rh 3.44 0.88 0.55", "Rh -0.45 -1.31 -3.47", "Rh 1.10 0.87 -3.47", "Rh -2.79 -1.31 -2.13", "Rh -3.56 0.87 -0.79", "Rh -2.00 3.08 -0.79", "Rh 0.32 3.08 -2.13", "Rh 1.87 -1.31 3.22"]}}, "run_times": ["PBEsol relaxation of the host alone in the dipole's cell, with a search for lower electronic states, in our DFT code (630 atoms): 153 s on one H200.", "a search of a defect's sites and shapes, with the learned potential PET-MAD, 2 runs (243 to 630 atoms): 452 to 704 s each on 16 vCPUs (AMD EPYC).", "PBEsol relaxation of the defect in the dipole's cell, with a search for lower electronic states, in our DFT code, 2 runs (631 atoms): 144 to 155 s each on one H100.", "PBEsol relaxation of the defect in the dipole's cell, with a search for lower electronic states, in our DFT code, 2 runs (631 atoms): 134 to 145 s each on one H200.", "PBEsol single point of the host alone in the dipole's cell, on a finer mesh, in our DFT code (630 atoms): 138 s on one H200.", "PBEsol single point of the defect in the dipole's cell, on a finer mesh, in our DFT code (631 atoms): 134 s on one H200.", "r²SCAN single point of the defect in the dipole's cell, with a search for lower electronic states, in our DFT code (631 atoms): 239 s on one H200.", "r²SCAN single point of the host alone in the dipole's cell, with a search for lower electronic states, in our DFT code (630 atoms): 235 s on one H200.", "RPBE single point of the defect in the dipole's cell, with a search for lower electronic states, in our DFT code (631 atoms): 134 s on one H100.", "RPBE single point of the host alone in the dipole's cell, with a search for lower electronic states, in our DFT code (630 atoms): 135 s on one H200.", "PBEsol relaxation of the host alone in the perfect supercell, with a search for lower electronic states, in our DFT code (243 atoms): 627 s on 16 vCPUs (AMD EPYC).", "PBEsol relaxation of the defect in the perfect supercell, with a search for lower electronic states, in our DFT code, 4 runs (244 atoms): 849 to 1,173 s each on 16 vCPUs (AMD EPYC, Intel Xeon).", "PBEsol single point of the host alone in the perfect supercell, on a finer mesh, in our DFT code (243 atoms): 26 s on one H100.", "PBEsol single point of the defect in the perfect supercell, on a finer mesh, in our DFT code (244 atoms): 26 s on one H200.", "r²SCAN single point of the defect in the perfect supercell, with a search for lower electronic states, in our DFT code (244 atoms): 1,401 s on 16 vCPUs (AMD EPYC).", "r²SCAN single point of the host alone in the perfect supercell, with a search for lower electronic states, in our DFT code (243 atoms): 1,103 s on 16 vCPUs (AMD EPYC).", "RPBE single point of the defect in the perfect supercell, with a search for lower electronic states, in our DFT code (244 atoms): 835 s on 16 vCPUs (AMD EPYC).", "RPBE single point of the host alone in the perfect supercell, with a search for lower electronic states, in our DFT code (243 atoms): 514 s on 16 vCPUs (AMD EPYC)."]}